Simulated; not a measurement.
{"formula": "TiNb2S4", "space_group": "C2/m", "property": "Bader charges", "method": {"name": "r²SCAN, with Bader's analysis of the density", "program": "our DFT code", "known_error": "In our tests on over 100 crystals, our DFT code's and VASP's mean charges of an element differed by 0.01 e in the median, and by about 0.3 e at most, in perchlorates, where our DFT code's match a calculation with all the electrons."}, "notes": ["Sites are numbered by element in the order of the structure's list, and are given only where an element's atoms differ by 0.05 e or more.", "A Bader charge is not an oxidation state: in a salt it's usually smaller, and in an alloy it also counts how the atoms share the space.", "Our own script averages the atoms' charges, and gives any maximum of the density on a bond between two like atoms of a non-metal or metalloid to those atoms.", "Electrons between the atoms, as in an electride, count as an atom's unless the density has a maximum there.", "The remaining notes are on the crystal's structure and ground state.", "Without a U, r²SCAN can turn an insulating sulfide or selenide with moments into a metal, as r²SCAN did GaV₄S₈ in our tests, though most such metals had no gap in HSE06 either.", "r²SCAN can give a metal moments that are too large, or that the real one lacks, and can choose the wrong order."], "values": {"mean_charges_e": {"Ti": 1.63, "Nb": 1.43, "S": -1.12}, "charges_of_unlike_sites_e": {"S1": -1.06, "S2": -1.19}, "mean_basin_volumes_Å3": {"Ti": 9.9, "Nb": 13.3, "S": 21.7}}, "structure": {"cell": {"a": 13.316, "b": 3.376, "c": 6.053, "beta": 114.77}, "sites": [["Ti", "2a", 0, 0, 0], ["Nb", "4i", 0.259, 0, 0.3183], ["S", "4i", 0.1055, 0, 0.4435], ["S", "4i", 0.3635, 0, 0.0202]], "relaxed_in": "r²SCAN", "starting_structure": "a guess, made by putting other elements into a known structure and scaling its cell"}, "ground_state": {"method": "r²SCAN", "program": "our DFT code", "energy_above_hull_meV_per_atom": 33, "magnetic_order": "ferromagnetic"}, "run_times": {"this_property": ["Our DFT code, r²SCAN single point with Bader charges (7 atoms, 960 k-points, spin-polarised): 31 s on 16 vCPUs (AMD EPYC)."]}}